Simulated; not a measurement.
{"reaction": "MoO2Cl2 + CH3OH → MoO(CH3O)(OH)Cl2", "what": "Addition in the gas: the H–CH3O bond of CH3OH adds across Mo=O, with CH3O going to Mo.", "about": "One reaction of two uncharged molecules in the gas. The first is a precursor for atomic layer or chemical vapour deposition, a fragment of one or the product of its earlier exchanges, and the other a co-reactant, etchant, by-product or radical that it may meet. Such reactions run where doses overlap, and are only analogues of those on a surface. The reaction was listed by rule, so the same pair may react faster in another way, and its molecules may never have been made. Each is taken as a monomer, though some, such as BH3 and many of Al's, dimerise. Formulas show which atoms are joined, and no multiple bonds.", "method": {"program": "PySCF 2.15.1, in Gaussian basis sets with density fitting. Elements beyond Kr have scalar-relativistic core potentials, and lighter ones no relativity.", "search": "The learned potential OrbMol-v2 searched each molecule's shapes, conformers and spins. It sought the path from random guesses with the bonds half made, and by drawing the free molecules together, and followed each saddle down on both sides. Isomers of one complex are taken to interconvert freely.", "structures": "The lowest few forms of each molecule and the lowest path's saddles were relaxed in ωB97X-D3(BJ), in def2-TZVP with def2-SVP on C and H. So were that path's intermediates, and the reactants' complex and the deepest one where the potential binds them by over 34 kJ/mol, in one whole spin. That functional also gave the harmonic vibrations (by finite differences), the dipoles, the Mayer bond orders and the Hirshfeld charges, whose free atoms are spherical, spin-restricted Hartree–Fock ones.", "energies": "Single points on those structures in def2-TZVPD, with no counterpoise correction. ωB97M-V is the main method, and each molecule has the spin that is lowest in it. Open shells are unrestricted, and so is a singlet saddle, pair's complex or molecule with a partly filled d shell, where ωB97X-D3(BJ) finds that lower. Those states were tested for stability only in that functional, from which the others start. The d⁰ molecules of Cr, Ru and Os were tested too, unless a doubt says otherwise, but are taken as open shells only where all four functionals prefer that by 8 kJ/mol or more, since exact exchange favours it. Other singlet molecules are restricted and untested. r²SCAN has no exact exchange, and usually puts barriers too low. Spin–orbit coupling is left out, but for the levels of free O, OH and halogen atoms, which are from separate first-order PBE0 runs in our DFT code.", "CCSD(T)": "On restricted Hartree–Fock orbitals with a frozen core, in def2-TZVPP, plus MP2's change on going to def2-QZVPP. It isn't extrapolated to a complete basis. Transition metals' outer s and p shells, and the d shells of Ga to Br and In to I, are correlated in these valence bases with no counterpoise correction, which overbinds their saddles and complexes (by up to 26 kJ/mol, or 39%, in a few tests in MP2).", "thermal_terms": "Ideal gases at 1 bar, of rigid rotors with unscaled harmonic vibrations, each in one conformer. The entropy of modes under about 100 cm⁻¹ is damped by Grimme's formula. All the methods share these terms.", "rates": "Transition-state theory from the free reactants over each saddle, with Eckart's tunnelling. That is in series with their meeting, as hard spheres 5 Å across, and with the products' parting, by detailed balance with such a meeting (or for a single product, with its falling apart at kT/h). They're forward rates, in the limit of high pressure, with any complex in a steady state. An error of 10 kJ/mol changes one eightfold at 300 °C. The shared entropies' error can be tenfold too, and isn't in the spread."}, "known_errors": ["Against measurements on small molecules, ωB97M-V missed three of our five marks. Its reaction enthalpies are off by 7 kJ/mol on average (8%) in 27 cases with no transition metal, which passed, and by 20 (24%) in 14 with one, which missed. Its 16 rates of abstraction are off threefold on average, which passed. Its 12 other rates are off twentyfold, and their changes between like cases by 106%, which missed. The worst are its only two of transition metals: Ti(NMe2)4 with NH3 is ten million times too slow, for no known reason, and Fe(CO)4 with H2, which changes spin, 20,000 times too fast. Its 20 activation energies are off by 7 kJ/mol (42%), which missed. In that order CCSD(T), which lacks that Ti case, is off by 6%, 16%, elevenfold, eightfold and 21%. Four more cases have no calculated rate. Nearly all the rates are of silanes and germanes, and none is of Mo, W, Ru, Rh or Ir, nor of an exchange between centres, a silylation, an addition to an oxo or a transfer of O.", "In 47 random cases with a rate, most of them small, a separate search from other random starts gave one over ten times higher in 1 (2%), by 300,000 times, and over ten times lower in 2.", "DFT refines only the potential's lowest saddle for a stage, unless that fails. "], "molecules": {"MoO2Cl2": {"spin": "singlet", "charges_e": ["Mo +0.89"], "dipole_D": 1.02, "symmetry_number": 2}, "CH3OH": {"spin": "singlet", "reacting_bonds": ["H–O 0.96 Å, order 0.98"], "dipole_D": 1.78, "symmetry_number": 1}, "MoO(CH3O)(OH)Cl2": {"spin": "singlet", "reacting_bonds": ["Mo–O 1.83 Å, order 1.10", "H–O 0.96 Å, order 0.94"], "charges_e": ["Mo +0.91"], "dipole_D": 2.84, "symmetry_number": 1}}, "the_parted_bond_in_the_product": "H–O 4.14 Å, order 0.00", "reaction_enthalpy_at_298_K_kJ_mol": {"ωB97M-V": -25.7, "PW6B95-D3(BJ)": -27.6, "PBE0-D3(BJ)": -30.5, "r²SCAN-D4": -42.1, "CCSD(T)": -13.6, "range": "28.5 kJ/mol, 102% of their mean size", "signs": "agree"}, "of_which_zero_point_kJ_mol": 3.8, "reaction_entropy_at_298_K_J_mol_K": -163.1, "ωB97M-V_reaction_free_energy_at_1_bar_kJ_mol": {"100 °C": 35.6, "200 °C": 52.4, "300 °C": 68.9, "400 °C": 85.3}, "paths": [{"whole_spin": "singlet", "tries": 192, "path": "The lowest found. A lower one may exist.", "stages": [{"saddle_between": "the reactants' complex and the product, by descents in DFT", "imaginary_mode_cm-1": "1355i", "enthalpy_over_the_free_reactants_at_298_K_kJ_mol": {"ωB97M-V": 66.1, "PW6B95-D3(BJ)": 62.3, "PBE0-D3(BJ)": 56.2, "r²SCAN-D4": 43.4, "CCSD(T)": 70.3, "range": "26.9 kJ/mol, 45% of their mean size", "signs": "agree"}, "of_which_zero_point_kJ_mol": -5.5, "entropy_at_298_K_J_mol_K": -166.3, "parting": ["H–O 1.26 Å, order 0.38"], "forming": ["Mo–O 2.09 Å, order 0.59", "H–O 1.17 Å, order 0.53"], "charge_on_the_first_reactants_atoms_e": -0.02, "structure_Å": "Mo 0.00 0.00 0.00; Cl -1.49 1.66 -0.26; Cl -1.48 -1.66 -0.55; O 1.48 0.83 -0.54; O 0.19 -0.22 1.62; C 1.17 -2.44 -1.86; H 0.45 -2.33 -2.69; H 2.17 -2.66 -2.27; H 0.85 -3.28 -1.22; O 1.26 -1.25 -1.10; H 1.80 -0.11 -1.15"}], "lowest_complexes_found": [{"what": "the reactants' complex", "enthalpy_over_the_free_reactants_at_298_K_kJ_mol": {"ωB97M-V": -47.9, "PW6B95-D3(BJ)": -42.5, "PBE0-D3(BJ)": -41.5, "r²SCAN-D4": -44.4, "range": "6.4 kJ/mol, 15% of their mean size", "signs": "agree"}, "entropy_at_298_K_J_mol_K": -151.3, "parting": ["H–O 0.97 Å, order 0.94"], "forming": ["Mo–O 2.41 Å, order 0.24", "H–O 3.20 Å, order 0.00"], "charge_on_the_first_reactants_atoms_e": -0.15}]}], "rates": {"°C": [100, 200, 300, 400], "log10_rate_constant_cm3_per_molecule_and_s": {"ωB97M-V": [-23.8, -21.9, -20.7, -19.7], "PW6B95-D3(BJ)": [-23.3, -21.5, -20.3, -19.4], "PBE0-D3(BJ)": [-22.4, -20.9, -19.8, -18.9], "r²SCAN-D4": [-20.6, -19.4, -18.6, -17.9], "CCSD(T)": [-24.4, -22.4, -21.0, -20.0], "range": [3.8, 3.0, 2.4, 2.1]}, "ωB97M-V_log10_chance_per_collision": [-14.4, -12.6, -11.4, -10.5], "ωB97M-V_limited_at_300_°C_by": "a saddle", "ωB97M-V_tunnelling_factor_at_the_highest_saddle": [4.0, 2.2, 1.7, 1.5]}, "doubts": ["A single product has to lose its energy in collisions, so at a reactor's low pressure the rate can be far lower, or the product may fall apart in another way."], "run_times": ["search over shapes, conformers and spins, with the learned potential OrbMol-v2, 3 runs (5 to 11 atoms): 12 to 72 s each on 4 vCPUs (AMD EPYC).", "ωB97X-D3(BJ) relaxations and vibrations, and single points in four functionals, in PySCF, 2 runs (5 to 11 atoms): 182 to 1,248 s each on 8 vCPUs (AMD EPYC, Intel Xeon).", "ωB97X-D3(BJ) relaxations and vibrations, and single points in four functionals, in PySCF (6 atoms): 31 s on 4 vCPUs (AMD EPYC).", "search for a reaction's path, with the learned potential OrbMol-v2, 2 runs (11 atoms): 184 to 329 s each on 16 vCPUs (AMD EPYC).", "ωB97X-D3(BJ) saddle search and vibrations, and single points in four functionals, in PySCF (11 atoms): 1,352 s on 8 vCPUs (AMD EPYC).", "ωB97X-D3(BJ) relaxation of a complex, its vibrations, and single points in four functionals, in PySCF (11 atoms): 681 s on 8 vCPUs (AMD EPYC).", "CCSD(T) in a triple-zeta basis, and MP2 in that and a quadruple-zeta one, in PySCF, 2 runs (11 atoms): 2,162 to 2,375 s each on 16 vCPUs (AMD EPYC).", "CCSD(T) in a triple-zeta basis, and MP2 in that and a quadruple-zeta one, in PySCF (5 atoms): 304 s on 8 vCPUs (AMD EPYC).", "CCSD(T) in a triple-zeta basis, and MP2 in that and a quadruple-zeta one, in PySCF (6 atoms): 21 s on 4 vCPUs (AMD EPYC)."]}